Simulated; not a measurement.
{"formula": "CuIn5Se8", "space_group": "C2", "property": "Bader charges", "method": {"name": "r²SCAN+rVV10, with Bader's analysis of the density", "program": "our DFT code", "known_error": "In our tests on over 100 crystals, our DFT code's and VASP's mean charges of an element differed by 0.01 e in the median, and by about 0.3 e at most, in perchlorates, where our DFT code's match a calculation with all the electrons."}, "notes": ["A Bader charge is not an oxidation state: in a salt it's usually smaller, and in an alloy it also counts how the atoms share the space.", "Our own script averages the atoms' charges, and gives any maximum of the density on a bond between two like atoms of a non-metal or metalloid to those atoms.", "The remaining notes are on the crystal's structure and ground state.", "r²SCAN+rVV10 puts Cu's and Ag's filled d levels too high, so such a compound's gap is typically 0.6 to 1.1 eV too narrow, and can close."], "structure": {"cell": {"a": 8.155, "b": 11.553, "c": 8.146, "beta": 90.07}, "sites": [["Cu", "2a", 0, 0, 0], ["In", "2a", 0, 0.4875, 0], ["In", "2b", 0, 0.0085, 0.5], ["In", "2b", 0, 0.4973, 0.5], ["In", "4c", 0.239, 0.2478, 0.2379], ["Se", "4c", 0.0221, 0.6352, 0.2479], ["Se", "4c", 0.0255, 0.1273, 0.7659], ["Se", "4c", 0.2325, 0.8712, 0.0234], ["Se", "4c", 0.2473, 0.8607, 0.4779]], "relaxed_in": "r²SCAN+rVV10", "starting_structure": "a guess, made by putting other elements into another crystal's structure, and relaxing or resizing it with learned potentials"}, "values": {"mean_charges_e": {"Cu": 0.41, "In": 1.1, "Se": -0.74}, "mean_basin_volumes_Å3": {"Cu": 15.6, "In": 21.0, "Se": 32.9}}, "ground_state": {"method": "r²SCAN+rVV10", "program": "our DFT code", "energy_above_hull_meV_per_atom": 0, "magnetic_order": "none"}, "run_times": {"this_property": ["Our DFT code, r²SCAN+rVV10 single point with Bader charges (14 atoms, 128 k-points): 32 s on 16 vCPUs (AMD EPYC)."]}}